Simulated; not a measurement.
{"formula": "Ag2ZnGeSe4", "space_group": "I-4", "property": "surface energy and band edges", "of": {"face": "(1 1 2)", "terminations": ["half a plane of Se, with 2 Se at 0.19 Å and Ag2ZnGe at 0.92 Å beneath it as cut", "half a plane of Se, with Ag2ZnGe at 2.38 Å beneath it as cut"]}, "method": {"name": "r²SCAN on a slab", "program": "dft"}, "notes": ["The cut leaves half of one plane on each side, and a face that ends in a whole plane can have very different values.", "The cut breaks 6.8 Ag–Se (2.63 to 2.67 Å) and 3.4 Zn–Se (2.45 Å) bonds per nm², for the two new faces together.", "The slab's two sides differ, so its energy and stress are their means, and any pair of numbers is in the order of the terminations.", "The slab is bare and stoichiometric. A learned potential (PET-OMat) chose its cut and starting positions, from which r²SCAN relaxed it, with its middle held.", "The remaining notes are on the crystal's structure and ground state.", "r²SCAN puts Cu's and Ag's filled d levels too high, so such a compound's gap is typically 0.6 to 1.1 eV too narrow, and can close."], "caution": "Some of these results are doubtful; see the notes after them.", "structure": {"cell": {"a": 6.005, "c": 11.012}, "sites": [["Ag", "2a", 0, 0, 0], ["Ag", "2c", 0, 0.5, 0.25], ["Zn", "2b", 0, 0, 0.5], ["Ge", "2d", 0, 0.5, 0.75], ["Se", "8g", 0.2171, 0.2576, 0.6261]], "relaxed_in": "r²SCAN", "starting_structure": "a guess, made by putting other elements into another crystal's structure, and relaxing or resizing it with learned potentials", "slab": {"atoms": 48, "thickness_A": 20.2, "surface_cell": {"a": 6.95, "b": 8.49, "gamma": 90.0}}}, "values": {"mean_surface_energy_J_per_m2": null, "ionisation_energy_eV": null, "electron_affinity_eV": null}, "ground_state": {"method": "r²SCAN", "program": "dft", "energy_above_hull_meV_per_atom": 0, "magnetic_order": "none"}, "notes_on_the_results": {"notes": ["More than 3.5 Å below the face, neighbouring atoms move 0.5 Å against each other as the slab relaxes, so it may no longer be a piece of this crystal. So its figures are unreliable, and none is given as a value."], "on_the_method": {"known_error": "None applies, since it gives no value."}}, "run_times": {"this_property": ["The learned potential PET-OMat, first guess at the structure, which DFT may not use (8 atoms): 11 s on 4 vCPUs (Intel Xeon).", "The learned potential PET-OMat, screening and relaxations of candidate slabs, 5 runs (at most 128 atoms): from 45 s (1 face) to 4.0 min (14 faces) on 16 vCPUs (Intel Xeon), summing to 7.4 min.", "r²SCAN single point, 28 runs: from 26 s (16 atoms, 99 k-points) to 8.6 min (96 atoms, 25 k-points, cell with vacuum) on 16 vCPUs (AMD EPYC), summing to 58 min.", "r²SCAN single point, 6 runs: from 26 s (8 atoms, 200 k-points) to 36 s (8 atoms, 175 k-points) on 4 vCPUs (AMD EPYC), summing to 3.2 min.", "r²SCAN relaxation in a fixed cell, 3 runs (cell with vacuum): from 77 s (32 atoms, 12 k-points, 7 steps) to 3.1 min (48 atoms, 12 k-points, 10 steps) on 16 vCPUs (AMD EPYC), summing to 5.9 min.", "r²SCAN single point with band energies (48 atoms, 20 k-points, bands at 20 k-points, cell with vacuum): 2.5 min on 16 vCPUs (AMD EPYC).", "r²SCAN single point with band energies, 2 runs (8 atoms, bands at 1 k-point): 9 s (75 k-points) and 10 s (5×5×5 k-mesh) on 4 vCPUs (AMD EPYC).", "HSE06 single point with band energies (8 atoms, 75 k-points, bands at 2 k-points): 37 s on 16 vCPUs (AMD EPYC).", "Together these used 20 vCPU-hours.", "These runs were for 9 cuts of its faces together."]}}